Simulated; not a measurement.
{"property": "local vibrational modes of a defect", "host": "orthorhombic Si₂N₂O", "formula": "Si2N2O", "defect": "N on a site of O paired with N on a site of O", "symbol": "N_O–N_O", "charge": "+2", "space_group_of_the_host": "Cmc2_1", "series": ["Local modes of N on a site of O paired with another defect, in orthorhombic Si₂N₂O", "Local modes of N_O–N_O in orthorhombic Si₂N₂O, by charge", "Local modes of N_O–N_O(+2) across hosts"], "method": "Every value is calculated by DFT, and not measured, in the plane-wave PAW program VASP 6.6.1, and is in the meta-GGA r²SCAN unless it's under another method's name. The cell has 80 sites, on the lattice of r²SCAN in our DFT code, with one mean-value k-point, a cutoff of 500 eV and the PAW files N_GW_new, O_GW_new and Si. Its charge has a uniform background, and its forces no correction for that. Each run began with a rough one in PBEsol, from neutral atoms, whose mismatch in charge can set off a BRMIX warning there. The form and spin that it starts from were the lowest at this charge in HSE06, in a search of many sites, shapes and spins in our DFT code, on an earlier build, in which this charge is stable for some Fermi levels. That leaves out states whose carrier spreads into the host's bands. Such a search misses a lower form in about 4% of cases. r²SCAN relaxed that start, and moved each light atom (N#2 and N#1) by ±0.02 Å along three axes. The other force constants began as the perfect supercell's in r²SCAN, with guessed springs for new bonds. Those that a local mode needs were then calculated, by further moves along it, until at least 95% of it lay along calculated moves. That analysis is by our own code. To compare methods, the screened hybrid HSE06 and the GGAs PBEsol and RPBE were each set to relax the defect in that cell, and to move it there along the highest of those modes, up to three (only the highest of a degenerate set), allowing for a small change in their shape. All keep that one lattice. Each method's own would change its values. There is no dispersion term, spin–orbit coupling, temperature or zero-point expansion of the lattice.", "lab_check": "For modes of heavier atoms, r²SCAN passed a check against 45 measured lines in semiconductors, with none in an oxide. It found no mode for one. Its harmonic values of the rest were 2.0% off on average and 9% at worst, and its changes between defects in one host were 8% off, with the right sign in 269 of the 270 that were over 3%. HSE06 was about 2% off, and PBEsol and RPBE 3 to 4% too low. Over both H and heavier atoms, 45 isotope shifts were 4.6% off. Most of the measured lines were read in abstracts, reviews and tables, and no mode in a gap of the host's bands was among them.", "known_error": "In 95 defects in oxides, nitrides and other crystals with wide gaps, a cell of about twice this size changed local modes by 0.5% on average and 2.6% at most, but for one that relaxed otherwise. A 2×2×2 k-mesh changed those of about 120 defects by 0.2% on average and 3% at most. Harder PAW files at 950 eV changed 115 defects' modes by 0.5% on average and 7% at most. Moving every atom changed three defects' by at most 0.2%. A mode near a band's edge can count as local in one cell and not in another, and one can be missed if it's weakly localised, above all in a gap, or if it lies mostly on a displaced neighbour. Under 1,000 cm⁻¹ HSE06's values, which come from its forces, are now and then rough. ", "definitions": "A local mode here lies outside the perfect crystal's phonon bands (over 1% above their top, or in a gap and 2.5% clear of them), and has at least 30% of its kinetic energy on the light atoms and their neighbours. The defect's other atoms may have modes of their own, which are given apart, and only where they were calculated and lie over 2% above the bands. The point group is that of the atoms within about 3 Å of the defect, to 0.05 Å. Modes that it makes degenerate are given as one, at their mean, since the cell's shape and its k-points can split them, and can lower the point group too. Wavenumbers are harmonic unless they're called anharmonic, and are for each element's commonest isotope. Whether a mode shows in infrared absorption or Raman scattering isn't calculated. A light atom's force constants and own wavenumbers are with every other atom held, along its three principal axes, and aren't lines of a spectrum. Its quartiles are those of the wavenumbers among which its kinetic energy along that axis is shared once all atoms move. Inside the host's bands these are rough, since they rest mostly on the perfect crystal's force constants, and are no sharp lines. A small v is a vacancy.", "notes": ["In the search this charge was not stable in r²SCAN, so it may not occur in equilibrium."], "structure_in_r²SCAN": {"shape": "One N lies between the sites, with 1 N at 1.26 Å and 2 Si at 1.95 to 1.98 Å. One N lies 0.95 Å from a 2-fold site of O, with 1 N at 1.26 Å and 2 Si at 1.93 to 1.95 Å. A 2-fold site of O is empty, 1.20 Å from the N and 2.46 Å from the N. Those two atoms are 1.26 Å apart.", "point_group": "C1, but within 0.15 Å of Cs", "atoms_Å": {"N#1": "0.000 0.000 0.000", "N#2": "0.009 -0.744 -1.023", "Si#3": "-1.743 -1.125 -1.726", "Si#4": "1.818 0.336 0.612", "Si#5": "1.787 -1.149 -1.718", "Si#6": "-1.851 0.348 0.614"}, "largest_force_left_eV/Å": 0.009}, "electrons_in_r²SCAN": {"net_spin_μB": 0, "least_gap_within_one_spin_at_the_k_point_eV": 0.99, "energies_of_other_net_spins_above_it_unrelaxed_eV": {"2 μB": 1.39}}, "top_of_the_host's_phonon_bands_in_r²SCAN": "1209 cm⁻¹, from the force constants of a perfect cell of 160 sites. Those lack the long-range field of the longest longitudinal optical waves, which may lie higher, or in a gap. Without that field a gap among the optical bands can also close, and a mode in it then isn't listed.", "local_modes": [{"r²SCAN_wavenumber_cm⁻¹": 1393, "degeneracy": 1, "lies": "15% above the host's phonon bands", "motion": "It mainly stretches N#2–N#1.", "shares_of_its_kinetic_energy": {"N#1": 0.49, "N#2": 0.49}, "moves_for_a_longest_of_1": {"N#1": "0.00 0.59 0.81", "N#2": "0.00 -0.59 -0.81"}, "changes_of_bonds_with_those_moves": {"N#1–N#2": 2.0, "N#2–Si#3": -0.38, "N#2–Si#5": -0.37, "N#1–Si#4": -0.33, "N#1–Si#6": -0.32}, "isotopes_in_r²SCAN": [{"change": "¹⁵N in place of ¹⁴N at N#2 and N#1", "wavenumber_cm⁻¹": 1347, "shift_cm⁻¹": -46.5}], "by_method_cm⁻¹": {"r²SCAN": 1393, "HSE06": 1568, "PBEsol": 1353, "RPBE": 1325}, "methods'_range_as_%_of_their_mean": 17.3}, {"r²SCAN_wavenumber_cm⁻¹": 843, "degeneracy": 1, "lies": "in the gap between the host's phonon bands, from 768 to 890 cm⁻¹", "shares_of_its_kinetic_energy": {"N#2": 0.5, "N#1": 0.37}, "moves_for_a_longest_of_1": {"N#1": "-0.86 0.01 0.00", "N#2": "1.00 0.00 0.00", "Si#3": "-0.09 0.03 0.02", "Si#4": "0.05 -0.01 -0.03", "Si#5": "-0.08 -0.03 -0.03", "Si#6": "0.04 0.02 0.04"}, "changes_of_bonds_with_those_moves": {"N#2–Si#3": 0.98, "N#2–Si#5": -0.96, "N#1–Si#4": 0.84, "N#1–Si#6": -0.82}, "isotopes_in_r²SCAN": [{"change": "¹⁵N in place of ¹⁴N at N#2 and N#1", "wavenumber_cm⁻¹": 817, "shift_cm⁻¹": -25.6}], "by_method_cm⁻¹": {"r²SCAN": 843, "HSE06": 855, "PBEsol": 828, "RPBE": 836}, "methods'_range_as_%_of_their_mean": 3.2}], "light_atoms_in_r²SCAN": [{"atom": "N#2", "neighbours_Å": {"N#1": 1.264, "Si#3": 1.926, "Si#5": 1.952}, "principal_axes": [{"axis": "-0.02 -0.59 -0.80", "force_constant_eV/Å²": 54.0, "own_wavenumber_cm⁻¹": 1024, "quartiles_cm⁻¹": [410, 710, 1390]}, {"axis": "-1.00 0.01 0.01", "force_constant_eV/Å²": 27.9, "own_wavenumber_cm⁻¹": 737, "quartiles_cm⁻¹": [610, 840, 840]}, {"axis": "0.00 -0.80 0.59", "force_constant_eV/Å²": 10.9, "own_wavenumber_cm⁻¹": 459, "quartiles_cm⁻¹": [310, 430, 570]}]}, {"atom": "N#1", "neighbours_Å": {"N#2": 1.264, "Si#4": 1.948, "Si#6": 1.981}, "principal_axes": [{"axis": "-0.02 -0.58 -0.82", "force_constant_eV/Å²": 54.3, "own_wavenumber_cm⁻¹": 1027, "quartiles_cm⁻¹": [420, 1010, 1390]}, {"axis": "-1.00 0.02 0.00", "force_constant_eV/Å²": 25.0, "own_wavenumber_cm⁻¹": 697, "quartiles_cm⁻¹": [590, 630, 840]}, {"axis": "-0.02 -0.82 0.58", "force_constant_eV/Å²": 11.7, "own_wavenumber_cm⁻¹": 476, "quartiles_cm⁻¹": [310, 510, 570]}]}], "bonds_by_method_Å": {"N#1–N#2": {"r²SCAN": 1.264, "HSE06": 1.243, "PBEsol": 1.274, "RPBE": 1.281}}, "host_crystal": {"primitive_cell_Å": ["0.0000 0.0000 4.8559", "4.4423 2.7505 0.0000", "-4.4423 2.7505 0.0000"], "supercell_matrices": {"80 sites": [[0, 2, 0], [1, -1, -2], [-2, 1, 0]]}}, "run_times": ["r²SCAN relaxation, force constants and local modes, in VASP, in the small cell (80 atoms): 3,894 s on 16 vCPUs (Intel Xeon).", "HSE06 relaxation and displacements, in VASP, in the small cell (80 atoms): 1,458 s on 32 vCPUs (Intel Xeon).", "PBEsol relaxation and displacements, in VASP, in the small cell (80 atoms): 443 s on 16 vCPUs (AMD EPYC).", "RPBE relaxation and displacements, in VASP, in the small cell (80 atoms): 489 s on 16 vCPUs (Intel Xeon).", "r²SCAN single point at another spin, in VASP, in the small cell (80 atoms): 111 s on 16 vCPUs (AMD EPYC)."]}